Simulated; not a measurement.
{"material": "C2/m Pt₃Si(10-1) on F-43m ZnSe(110)", "family": "metals on semiconductors and insulators", "design": {"substrate": "ZnSe", "film": "Pt3Si", "fit": 1}, "method": "One abrupt interface between two stoichiometric slabs in vacuum, at 0 K, with the film strained to the substrate. Indices are on the axes of each space group's standard setting. Each crystal was relaxed beforehand in r²SCAN+rVV10 in VASP. The learned potential PET-MAD ranked its faces and endings, and with D3 chose the arrangement, and but for magnetic metals and some other magnets set the film's thinning and inner displacements and each slab's far face, which DFT holds as they are. r²SCAN+rVV10 in our DFT code (PAW, 480 eV, dipole correction) relaxed up to 6 Å on each side of the interface, and the same atoms of each slab alone, for up to three pairs of endings. The values are those of the pair with the highest work of separation less the cost of its two cuts, which is the potential's less what the bare slabs gain in DFT. Band edges are those of the unstrained bulk crystals in HSE06, plus any spin–orbit shift from r²SCAN in VASP, lined up by the atoms' potentials in each slab's middle, and followed to the interface along any field there.", "check_against_measurements": {"summary": "The barriers were compared with published measurements on 249 pairs, whatever face was measured and with a pair's two barriers related by its measured gap, and were 0.45 eV off for electrons and 0.53 for holes (root mean square), with the largest misses on wide gaps. Their differences between two substrates under one metal beat predicting none, though for electrons only narrowly without the gaps of over 5 eV, but those between two metals on one substrate didn't: they were 0.44 eV off against 0.38, though 70% of those measured at 0.2 eV or more had the right sign. The works were compared with those of 62 pairs, mostly from liquid drops on ceramics or glass and then raised by 28% (the median by which the solid metals' calculated surface energies exceed their liquids' measured surface tensions), and were 0.76 J/m² too high on average, most of all on nitrides, SiC and diamond, and their differences were worse than predicting none (1.04 against 0.54 J/m²). The dipole is unchecked. Where two metals' barriers were calculated to differ by 0.65 eV or more, the measured difference was typically a third of that, so a ranking of metals is the calculation's, and may not hold in real contacts. The 25 electron barriers that were calculated at 0.6 eV or less, with 1.5 eV or more for holes, were 0.5 eV too low on average. About a fifth of the library was added after this comparison: most of its magnets, ordered alloys and semimetals, every crystal of over 24 atoms, and those with Pr, Nd or a noble gas. Eleven electron barriers with those metals, seven of them Cr's, were then 0.77 eV off, or 0.43 without Cr on BN, which was 2.2 eV too low. Three more were stopped unfinished.", "properties": {"electron barrier": {"bar": "missed, with an error in a change of substrate of 0.63 eV, against a bar of 0.40 and 1.31 for predicting no change", "least_change_taken_as_resolved": "0.65 eV"}, "hole barrier": {"bar": "missed, with an error in a change of substrate of 0.80 eV, against a bar of 0.40 and 1.71 for predicting no change", "least_change_taken_as_resolved": "0.8 eV"}}, "failed": {"a barrier's change between two metals on one substrate": "an error of 0.44 eV, against a bar of 0.40 and 0.38 for predicting no change", "work of separation": "an error in a change of 1.04 J/m², against a bar of 0.45 and 0.54 for predicting no change"}}, "known_limit": "Against measurements of liquid metals on crystals with a gap, this method's works of separation did worse than predicting no change. They are those of ideal, clean faces, and can be many times the measured ones, above all on diamond, SiC and nitrides. Our DFT code often warns that a k-mesh, which is shifted off Γ, lacks the crystal's symmetry. For 107 bulk crystals with that warning, the HSE06 gaps were within 0.1 eV of VASP's. Its effect on the slabs is untested.", "warnings": ["Nothing tests whether the two crystals would react, or whether this interface could be grown. Other faces, endings or oxygen contents can give very different values."], "substrate": {"formula": "ZnSe", "space_group": "F-43m", "lattice_lengths_A": [5.645, 5.645, 5.645], "face": "(110)", "cells_in_the_ending": 1, "outer_planes_before_relaxing": "ZnSe, ZnSe at 2.0 Å", "hse06_gap_eV": 2.34, "r2scan_rvv10_gap_without_spin_orbit_coupling_eV": 1.87, "spin_orbit_coupling_included": true, "bare_ionisation_energy_eV": 6.18, "bare_electron_affinity_eV": 3.84}, "film": {"formula": "Pt3Si", "space_group": "C2/m", "lattice_lengths_A": [7.682, 7.844, 5.382], "face": "(10-1)", "cells_in_the_ending": 1, "outer_planes_before_relaxing": "Si, Pt at 0.3 Å, Pt₄ at 1.1 Å, Pt at 1.9 Å", "note": "The lattice lengths are the unstrained crystal's, and the bare levels the strained film's.", "bare_work_function_eV": 5.27}, "fit": "1 cell of Pt₃Si(10-1) on 2 of ZnSe(110), with [101] along [001], in 45.1 Å² and 80 atoms; the film is strained by +1.8% and +0.5% in the plane and −0.7% along its normal", "values": {"electron_barrier_eV": 1.14, "hole_barrier_eV": 1.2, "work_of_separation_J_per_m2": 1.21, "shortest_distance_across_A": 2.32, "interface_dipole_eV": 0.3}, "standard_errors": {}, "definitions": {"electron_barrier_eV": "The substrate's conduction edge less the Fermi level.", "hole_barrier_eV": "The Fermi level less the substrate's valence edge.", "work_of_separation_J_per_m2": "The energy to part the interface into two relaxed slabs, with the film still strained.", "shortest_distance_across_A": "The shortest distance between an atom of the substrate and one of the film.", "interface_dipole_eV": "How far joining raises the film's levels against the substrate's, from where a common vacuum level puts them."}, "search": ["the learned potential PET-MAD, with D3's dispersion, relaxed 32 placings, and has a work of separation of 1.28 J/m² for this one", "ZnSe ends, before relaxing and in one cell of its face, in ZnSe, ZnSe at 2.0 Å", "Pt₃Si ends, before relaxing and in one cell of its face, in Si, Pt at 0.3 Å, Pt₄ at 1.1 Å, Pt at 1.9 Å"], "other_endings": [], "bonding": "shortest distance across 2.32 Å (Si–Se, the film's atom first); contacts within 1.17 times their covalent radii and 0.7 Å of both atoms' shortest: Si–Se 2.2 per nm² at 2.32 Å, Pt–Se 2.2 per nm² at 2.55 Å, Pt–Zn 13.3 per nm² at 2.61–2.75 Å", "structure": {"cell_A": [[0.0, 5.645, 0.0], [-7.983, 0.0, 0.0], [0.0, 0.0, 46.08]], "symbols": "Zn Se Zn Se Zn Se Zn Se Zn Se Zn Se Zn Se Zn Se Zn Se Zn Se Zn Se Zn Se Zn Se Zn Se Zn Se Zn Se Zn Se Zn Se Zn Se Zn Se Si Pt Pt Pt Pt Pt Pt Si Si Pt Pt Pt Pt Pt Pt Si Si Pt Pt Pt Pt Pt Pt Si Si Pt Pt Pt Pt Pt Pt Si Si Pt Pt Pt Pt Pt Pt Si", "substrate_atoms": 40, "positions_from_the_learned_potential_A": [[-2.0, 3.24, 7.61], [-0.0, 4.36, 6.97], [-3.99, 5.63, 9.04], [-2.0, 1.41, 9.14], [-1.99, 2.83, 11.14], [-3.99, 4.25, 11.1], [-3.99, 0.0, 13.11], [-2.0, 1.41, 13.11], [-2.0, 2.82, 15.11], [-3.99, 4.23, 15.11], [-3.99, 0.0, 17.1], [-2.0, 1.41, 17.1], [-2.0, 2.82, 19.1], [-3.99, 4.23, 19.1], [-3.97, 5.62, 21.12], [-2.0, 1.39, 21.08], [-1.99, 2.8, 23.05], [-3.96, 4.23, 23.14], [-3.99, 5.51, 25.27], [-1.99, 1.48, 25.15], [-5.99, 3.24, 7.61], [-3.99, 4.36, 6.97], [-7.98, 5.63, 9.04], [-5.99, 1.41, 9.14], [-5.99, 2.83, 11.14], [-7.98, 4.25, 11.1], [0.0, 0.0, 13.11], [-5.99, 1.41, 13.11], [-5.99, 2.82, 15.11], [0.0, 4.23, 15.11], [0.0, 0.0, 17.1], [-5.99, 1.41, 17.1], [-5.99, 2.82, 19.1], [0.0, 4.23, 19.1], [-0.01, 5.62, 21.12], [-5.98, 1.37, 21.04], [-5.98, 2.93, 22.88], [-0.02, 4.23, 23.14], [-7.98, 5.51, 25.27], [-5.98, 1.32, 24.7], [-5.99, 5.53, 39.11], [-2.0, 2.63, 38.78], [-4.49, 3.9, 38.26], [-7.5, 3.9, 38.26], [-7.82, 1.1, 38.29], [-4.17, 1.1, 38.29], [-2.0, 5.14, 37.44], [-5.99, 2.32, 37.29], [-2.0, 2.84, 36.58], [-5.99, 5.58, 36.35], [-0.55, 1.17, 35.6], [-3.45, 1.17, 35.6], [-3.84, 4.01, 35.56], [-0.17, 4.01, 35.57], [-6.0, 2.38, 34.91], [-2.0, 5.22, 34.52], [-5.99, 5.64, 34.03], [-2.01, 2.82, 33.7], [-4.54, 4.07, 32.93], [-7.45, 4.03, 32.94], [-7.8, 1.2, 32.94], [-4.19, 1.25, 32.94], [-2.01, 5.28, 32.17], [-5.99, 2.45, 31.84], [-2.0, 2.92, 31.34], [-6.0, 0.08, 30.95], [-0.57, 1.3, 30.3], [-3.45, 1.3, 30.3], [-3.87, 4.1, 30.29], [-0.15, 4.1, 30.29], [-6.0, 2.52, 29.49], [-2.01, 5.28, 29.32], [-6.0, 0.09, 28.59], [-2.01, 3.0, 28.48], [-4.52, 4.15, 27.49], [-7.48, 4.15, 27.49], [-7.83, 1.31, 27.62], [-4.17, 1.31, 27.62], [-2.01, 5.33, 27.02], [-6.0, 2.5, 26.69]], "relaxed_positions_A": [[-2.0, 3.24, 7.61], [-0.0, 4.36, 6.97], [-3.99, 5.63, 9.04], [-2.0, 1.41, 9.14], [-1.99, 2.83, 11.14], [-3.99, 4.25, 11.1], [-3.99, 0.0, 13.11], [-2.0, 1.41, 13.11], [-2.0, 2.82, 15.11], [-3.99, 4.23, 15.11], [-3.99, 0.0, 17.1], [-2.0, 1.41, 17.1], [-2.0, 2.82, 19.1], [-3.99, 4.23, 19.1], [-3.97, 5.63, 21.12], [-2.0, 1.41, 21.1], [-2.0, 2.83, 23.06], [-3.98, 4.25, 23.14], [-4.02, 5.49, 25.32], [-2.0, 1.43, 25.13], [-5.99, 3.24, 7.61], [-3.99, 4.36, 6.97], [-7.98, 5.63, 9.04], [-5.99, 1.41, 9.14], [-5.99, 2.83, 11.14], [-7.98, 4.25, 11.1], [0.0, 0.0, 13.11], [-5.99, 1.41, 13.11], [-5.99, 2.82, 15.11], [0.0, 4.23, 15.11], [0.0, 0.0, 17.1], [-5.99, 1.41, 17.1], [-5.99, 2.82, 19.1], [0.0, 4.23, 19.1], [-0.02, 5.63, 21.12], [-5.99, 1.38, 21.03], [-5.99, 2.94, 22.87], [-0.02, 4.25, 23.14], [-7.96, 5.49, 25.32], [-5.99, 1.34, 24.7], [-5.99, 5.47, 39.11], [-2.0, 2.56, 38.78], [-4.49, 3.84, 38.26], [-7.5, 3.84, 38.26], [-7.82, 1.04, 38.29], [-4.17, 1.03, 38.3], [-2.01, 5.08, 37.45], [-5.99, 2.25, 37.29], [-2.01, 2.78, 36.58], [-6.0, 5.52, 36.35], [-0.56, 1.11, 35.6], [-3.45, 1.11, 35.6], [-3.84, 3.95, 35.56], [-0.17, 3.95, 35.57], [-6.0, 2.32, 34.91], [-2.0, 5.16, 34.52], [-6.0, 5.58, 34.03], [-2.01, 2.75, 33.7], [-4.54, 4.01, 32.93], [-7.45, 3.96, 32.94], [-7.8, 1.14, 32.94], [-4.19, 1.18, 32.94], [-2.01, 5.22, 32.18], [-6.0, 2.38, 31.86], [-2.0, 2.87, 31.34], [-6.0, 0.02, 30.98], [-0.56, 1.26, 30.31], [-3.45, 1.26, 30.31], [-3.86, 4.07, 30.28], [-0.15, 4.07, 30.29], [-6.0, 2.52, 29.52], [-2.0, 5.26, 29.33], [-6.0, 0.07, 28.62], [-2.0, 2.99, 28.45], [-4.51, 4.15, 27.51], [-7.48, 4.15, 27.51], [-7.81, 1.31, 27.64], [-4.18, 1.31, 27.65], [-2.0, 5.39, 27.04], [-5.99, 2.52, 26.7]], "largest_force_eV_per_A": 0.013}, "run_times": ["structure search with the learned potential PET-MAD and D3 (80 atoms): 162 s on 16 vCPUs (AMD EPYC).", "r²SCAN+rVV10 potentials and edges of a bulk crystal in our DFT code (2 atoms): 5 s on 16 vCPUs (Intel Xeon).", "HSE06 band edges of a bulk crystal in our DFT code (2 atoms): 6 s on 16 vCPUs (AMD EPYC).", "r²SCAN+rVV10 relaxation of a slab in our DFT code, 3 runs (40 to 80 atoms): 22 to 157 s each on 16 vCPUs (AMD EPYC, Intel Xeon).", "r²SCAN+rVV10 single point of a slab in our DFT code, 3 runs (40 to 80 atoms): 31 to 309 s each on 16 vCPUs (AMD EPYC, Intel Xeon)."]}